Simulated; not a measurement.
{"property": "nucleation of a metal on a surface: a small cluster, flat against heaped", "metal": "Pd", "atoms": 5, "substrate": "Al(111)", "series": ["Pd clusters on Al(111), by the number of atoms", "Clusters of 5 atoms on Al(111), by the metal", "Clusters of 5 Pd atoms, by the substrate"], "slab": "The slab was cut from the bulk crystal, and its lowest 32 atoms are held. Its cell has 64 atoms.", "method": "Plane-wave PAW DFT, with a dipole correction, a 3×3 k-mesh and 0.15 eV of Gaussian smearing, from which the energies are extrapolated to none. r²SCAN+rVV10 (cutoff 450 eV) chose the structures. RPBE (420 eV) and PBEsol (420 eV) relaxed those again wherever they give a value, with no wider search. Each of these has its own lattice constant. In the DFT code each final energy had a search for lower electronic states with collinear spins, which doesn't try every magnetic order. There is no spin–orbit, zero-point or thermal term, and no vibrations were calculated. The free atom is in each method's lowest state, which needn't be the real atom's.", "search": "The learned potentials PET-MAD-S v1.6.0 and PET-OMat-S v1.0.0 (with D3) relaxed 200 random, grown and altered starts, and any that split or came within 4.3 Å of its periodic image was dropped. r²SCAN+rVV10 at 450 eV on a 2×2 k-mesh shifted off Γ began to relax 15 of their low structures, and went on with 6, of which 4 had the full settings. A potential also chose some of the relaxations' steps, but every structure here ends on DFT's own forces (at most 0.06 eV/Å, or 0.08 in the other relaxed methods).", "definitions": "A cluster is heaped if an atom sits on top of others, or stands over 1.2 Å above one and clearly further from the slab, so an upright one counts. Any other is called flat, and can be tilted, puckered or even three-dimensional. Either may be a saddle. One under which a bond of the slab has parted counts apart, as reacted. Reactions, alloying and defects weren't searched for. But for their difference, the energies are of the lower of flat and heaped, and a positive binding is a gain.", "known_errors": "This method missed our own marks against measurements. In r²SCAN+rVV10, dimers' binding on metals had a median error of 47% (0.09 eV; always guessing the measured median gives 34%), too strong in 6 of 14, with the right sign in 10 of 11 changes over 0.1 eV. Lone atoms' binding, nearly all on metals, had a median error of 26% (0.53 eV; always guessing the measured median gives 15%), too strong in 21 of 26, with the right sign in 48 of 62 changes over 0.1 eV. Whether the flat cluster of six is the lower gave the observed wetting in 50 of 59 pairs, and wrongly said 'wets' in 9 and 'does not wet' in 0, while guessing that metals alone are wetted gets 50. No nitride, silica or passivated face was among these. A search of twice the effort from another seed, on 25 random pairs of this sort, ended over 0.1 eV lower for 8 of 129 structures and as much higher for 1 (by at most 1.2 eV, or 11% of that one's binding against free atoms). It found 6 forms that the first hadn't, and missed 3. With a denser mesh (and a metal one layer thicker) or a wider sheet, the binding per atom of 12 clusters of four against free atoms moved by at most 0.09 eV (2%). Heaped less flat moved by at most 0.11 eV (10% of its mean size), but for one case whose new search missed the lowest heap, by 2.0 eV.", "doubts": ["Bulk Pd is magnetic in r²SCAN+rVV10 and RPBE, which the real metal isn't.", "Some of these results are doubtful; see the notes after them."], "energies_eV": {"heaped less flat, for the whole cluster (positive if flat is lower)": {"r²SCAN+rVV10": 1.41, "RPBE": 1.31, "PBEsol": 1.42}, "binding per atom, against lone adatoms": {"r²SCAN+rVV10": 0.22, "RPBE": 0.08, "PBEsol": 0.22}, "binding of the last atom, against a lone adatom": {"r²SCAN+rVV10": 0.33, "RPBE": 0.11, "PBEsol": 0.32}, "energy per atom over the bulk metal": {"r²SCAN+rVV10": -0.37, "RPBE": -0.7, "PBEsol": -0.45}, "binding per atom, against free atoms": {"r²SCAN+rVV10": 4.81, "RPBE": 3.79, "PBEsol": 4.9}, "binding against two clusters, of 3 and 2 atoms": {"r²SCAN+rVV10": 0.45, "RPBE": 0.14, "PBEsol": 0.43}}, "agreement_on_the_sign": {"heaped less flat, for the whole cluster (positive if flat is lower)": "all 3 methods agree", "binding per atom, against lone adatoms": "all 3 methods agree"}, "reacted_over_the_lowest_intact_in_r²SCAN+rVV10_eV": -1.16, "structures_in_r²SCAN+rVV10": {"surface_cell_ang": [[11.28, 0.0], [5.64, 9.77]], "flat": {"shape": "planar", "raised_atoms": 0, "distances_between_neighbours_ang": [2.84, 2.84, 2.84, 2.85, 2.85, 2.85, 2.85], "each_atom's_nearest_in_the_slab_ang": ["Al 2.42, Al 2.48, Al 2.48", "Al 2.41, Al 2.42, Al 2.43", "Al 2.39, Al 2.40, Al 2.44", "Al 2.41, Al 2.43, Al 2.43", "Al 2.39, Al 2.40, Al 2.44"], "heights_over_the_clean_slab's_highest_atom_but_H_ang": [1.74, 1.71, 1.69, 1.71, 1.69], "largest_move_of_a_slab_atom_but_H_ang": 0.14, "atoms'_Hirshfeld_moments_muB": [0.0, 0.0, 0.0, 0.0, 0.0], "moment_of_the_cell_muB": 0.0, "work_function_eV": 4.17, "binding_within_the_cluster_lifted_off_and_frozen_eV": 7.34, "binding_of_that_frozen_cluster_to_the_slab_eV": 16.69, "distance_to_its_periodic_image_ang": 5.6, "atoms_from_its_middle_ang": ["Pd -0.86 -0.50 0.03", "Pd 1.99 -0.49 0.00", "Pd 0.56 -2.95 -0.02", "Pd 0.57 1.97 0.00", "Pd -2.27 1.97 -0.02"], "nearest_slab_atoms_ang": ["Al -0.90 -3.78 -1.71", "Al -3.73 1.12 -1.71", "Al 2.10 -3.74 -1.69", "Al -2.19 3.69 -1.69", "Al 3.53 -1.30 -1.67", "Al 0.64 3.71 -1.67", "Al -2.33 -1.34 -1.69", "Al 0.59 -1.29 -1.81", "Al -0.83 1.16 -1.81", "Al 2.13 1.23 -1.71"]}, "heaped": {"shape": "three-dimensional", "raised_atoms": 1, "distances_between_neighbours_ang": [2.68, 2.68, 2.68, 2.68, 2.83, 2.84, 2.85, 2.88], "each_atom's_nearest_in_the_slab_ang": ["Al 2.37, Al 2.43, Al 2.44", "Al 3.90", "Al 2.37, Al 2.41, Al 2.43", "Al 2.37, Al 2.42, Al 2.45", "Al 2.36, Al 2.41, Al 2.45"], "heights_over_the_clean_slab's_highest_atom_but_H_ang": [1.72, 3.44, 1.65, 1.7, 1.64], "largest_move_of_a_slab_atom_but_H_ang": 0.22, "atoms'_Hirshfeld_moments_muB": [0.0, 0.0, 0.0, 0.0, 0.0], "moment_of_the_cell_muB": 0.0, "work_function_eV": 4.31, "binding_within_the_cluster_lifted_off_and_frozen_eV": 9.1, "binding_of_that_frozen_cluster_to_the_slab_eV": 13.53, "distance_to_its_periodic_image_ang": 7.4, "atoms_from_its_middle_ang": ["Pd 1.96 -0.51 -0.31", "Pd -0.03 -0.02 1.41", "Pd -0.54 -1.95 -0.38", "Pd 0.54 1.94 -0.33", "Pd -1.93 0.54 -0.39"], "nearest_slab_atoms_ang": ["Al -0.62 1.19 -2.25", "Al 0.81 -1.30 -2.22", "Al -3.58 1.22 -2.00", "Al -2.18 -1.28 -2.02", "Al 0.79 3.72 -1.95", "Al 2.28 1.27 -1.93", "Al -0.65 -3.78 -1.97", "Al 3.65 -1.29 -1.90"]}, "reacted": {"shape": "three-dimensional", "distances_between_neighbours_ang": [2.76, 2.85, 2.88, 2.98, 3.09], "each_atom's_nearest_in_the_slab_ang": ["Al 2.41, Al 2.43, Al 2.48, Al 2.52", "Al 2.45, Al 2.48, Al 2.51, Al 2.71", "Al 2.37, Al 2.38, Al 2.53, Al 2.71", "Al 2.40, Al 2.40, Al 2.46, Al 2.54, Al 2.57", "Al 2.49, Al 2.51, Al 2.58, Al 2.58, Al 2.61, Al 2.70"], "heights_over_the_clean_slab's_highest_atom_but_H_ang": [1.55, 1.72, 1.6, 1.65, -0.41], "slab_bonds_parted": {"Al–Al": 12}, "largest_move_of_a_slab_atom_but_H_ang": 2.9, "atoms'_Hirshfeld_moments_muB": [0.0, 0.0, 0.0, 0.0, 0.0], "moment_of_the_cell_muB": 0.0, "work_function_eV": 4.29, "distance_to_its_periodic_image_ang": 5.7, "atoms_from_its_middle_ang": ["Pd 2.43 -0.13 0.33", "Pd -0.51 0.26 0.50", "Pd 0.86 -2.51 0.38", "Pd -0.84 3.12 0.43", "Pd -1.94 -0.76 -1.63"], "nearest_slab_atoms_ang": ["Al -0.67 -2.99 -1.36", "Al 2.77 -2.65 -1.04", "Al -1.90 4.53 -1.20", "Al -0.23 1.79 -1.48", "Al 0.82 -0.68 -1.37", "Al 4.34 -0.36 -1.16", "Al 1.22 1.92 1.05", "Al -4.38 -0.44 -1.20", "Al -3.32 -1.42 -3.63", "Al 2.85 1.88 -1.13", "Al -2.72 1.59 -0.33", "Al 1.06 4.22 -0.89", "Al -0.48 -1.44 -3.64", "Al -1.92 1.07 -3.50", "Al -3.29 -3.07 -1.28", "Al 1.07 -4.94 -0.80"]}}, "lone_adatom": {"binding_against_the_free_atom_eV": {"r²SCAN+rVV10": 4.59, "RPBE": 3.71, "PBEsol": 4.67}, "in_r²SCAN+rVV10": {"each_atom's_nearest_in_the_slab_ang": ["Al 2.39, Al 2.39, Al 2.39"], "heights_over_the_clean_slab's_highest_atom_but_H_ang": [1.67], "largest_move_of_a_slab_atom_but_H_ang": 0.11, "atoms'_Hirshfeld_moments_muB": [0.0], "moment_of_the_cell_muB": 0.0, "work_function_eV": 4.04}}, "free_atom's_unpaired_electrons": {"r²SCAN+rVV10": 0.0, "RPBE": 0.0, "PBEsol": 0.0}, "bulk_metal_cohesive_energy_eV": {"r²SCAN+rVV10": 4.44, "RPBE": 3.09, "PBEsol": 4.44}, "clean_slab_in_r²SCAN+rVV10": {"work_function_eV": 4.14}, "other_runs": "Those of the lone adatom, the clean slab and the other references are in this pair's record of two atoms, and each smaller cluster's in its own.", "notes_on_the_results": {"doubts": ["With 4 and 5 Pd a learned potential gave a lower structure that came too near its periodic image, such as an endless chain, so a larger cell may hold a lower and longer shape.", "With 4 and 5 Pd a reacted structure lies lower in r²SCAN+rVV10, so the intact ones that the energies use are only metastable."]}, "run_times": ["search for a cluster's structures on the learned potential PET-MAD-S v1.6.0 (69 atoms): 677 s on 8 vCPUs (AMD EPYC).", "search for a cluster's structures on the learned potential PET-OMat-S v1.0.0 (69 atoms): 373 s on 8 vCPUs (AMD EPYC).", "r²SCAN+rVV10 points of a first look at a cluster (first steps chosen on PET-MAD-S v1.6.0, corrected to them), in the DFT code, 7 runs (69 atoms): 16 to 28 s each on one H100.", "r²SCAN+rVV10 points of a first look at a cluster (first steps chosen on PET-OMat-S v1.0.0, corrected to them), in the DFT code, 8 runs (69 atoms): 14 to 24 s each on one H100.", "r²SCAN+rVV10 points that relax a cluster, with the search for lower states (first steps chosen on PET-MAD-S v1.6.0, corrected to them), in the DFT code, 2 runs (69 atoms): 28 to 38 s each on one H100.", "r²SCAN+rVV10 points that relax a cluster, with the search for lower states (first steps chosen on PET-OMat-S v1.0.0, corrected to them), in the DFT code, 2 runs (69 atoms): 25 to 34 s each on one H100.", "RPBE points that relax a cluster, with the search for lower states (first steps chosen on PET-OMat-S v1.0.0, corrected to them), in the DFT code (69 atoms): 24 s on one H100.", "PBEsol points that relax a cluster, with the search for lower states (first steps chosen on PET-OMat-S v1.0.0, corrected to them), in the DFT code (69 atoms): 24 s on one H100.", "r²SCAN+rVV10 single points of a cluster lifted off its slab, with the search for lower states, in the DFT code, 2 runs (5 atoms): 12 to 15 s each on one H100.", "RPBE points that relax a cluster, with the search for lower states (first steps chosen on PET-MAD-S v1.6.0, corrected to them), in the DFT code (69 atoms): 22 s on one H100.", "PBEsol points that relax a cluster, with the search for lower states (first steps chosen on PET-MAD-S v1.6.0, corrected to them), in the DFT code (69 atoms): 20 s on one H100."]}